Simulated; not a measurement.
{"formula": "VNi9In2", "space_group": "P4/mmm", "property": "magnetic ordering temperature, exchange couplings and magnons", "method": {"name": "r²SCAN linear response, with a classical Monte Carlo", "program": "The DFT code and UppASD 6.0.2"}, "notes": ["The spins are turned slightly, with all the electrons free to relax, and the energy is mapped on E = −Σ J e·e over pairs of unit vectors, so a positive J favours parallel spins.", "The Curie–Weiss temperature is much rougher than an ordering temperature, and can have the wrong sign where couplings compete.", "A coupling's neighbours are the number of such pairs that an atom of its first site has, on average.", "An element's sites are numbered as they come in the structure."], "caution": "Some of these results are doubtful; see the notes after them.", "structure": {"cell": {"a": 3.639, "c": 10.867}, "sites": [["V", "1a", 0, 0, 0], ["Ni", "1c", 0.5, 0.5, 0], ["Ni", "2e", 0, 0.5, 0.5], ["Ni", "2h", 0.5, 0.5, 0.3274], ["Ni", "4i", 0, 0.5, 0.1508], ["In", "2g", 0, 0, 0.3279]], "relaxed_in": "r²SCAN", "starting_structure": "a guess, made by putting other elements into another crystal's structure, and relaxing or resizing it with learned potentials"}, "values": {"curie_temperature_K": 36, "mean_field_temperature_K": 58, "curie_weiss_temperature_K": 55, "model_keeps_the_order": true, "magnon_bandwidth_meV": 268, "mean_spins_with_what_they_induce_μB": {"Ni2": 0.22, "Ni3": 0.16}, "chief_couplings": [{"pair": "Ni2–Ni2", "distance_Å": 2.57, "neighbours": 4, "J_meV": 2.81}, {"pair": "Ni2–Ni2", "distance_Å": 3.64, "neighbours": 2, "J_meV": 0.21}, {"pair": "Ni2–Ni2", "distance_Å": 3.64, "neighbours": 2, "J_meV": -0.12}, {"pair": "Ni2–Ni2", "distance_Å": 5.15, "neighbours": 4, "J_meV": 0.23}, {"pair": "Ni2–Ni3", "distance_Å": 2.61, "neighbours": 4, "J_meV": 1.53}, {"pair": "Ni2–Ni3", "distance_Å": 4.48, "neighbours": 8, "J_meV": -0.11}, {"pair": "Ni2–Ni3", "distance_Å": 5.77, "neighbours": 4, "J_meV": 0.16}, {"pair": "Ni2–Ni3", "distance_Å": 9.17, "neighbours": 4, "J_meV": 0.05}, {"pair": "Ni3–Ni3", "distance_Å": 3.64, "neighbours": 4, "J_meV": -0.1}, {"pair": "Ni3–Ni3", "distance_Å": 3.75, "neighbours": 1, "J_meV": -0.31}, {"pair": "Ni3–Ni3", "distance_Å": 7.11, "neighbours": 1, "J_meV": 0.2}]}, "ground_state": {"method": "r²SCAN", "program": "dft", "energy_above_hull_meV_per_atom": 27, "magnetic_order": "ferromagnetic", "kind_of_order_is_decided_in_this_method": false}, "notes_on_the_results": {"notes": ["No d or f shell in it has a moment of over 0.25 μB, so the model takes the atoms with the largest moments for its spins. Such moments needn't act as rigid spins, so its temperatures may be far off.", "In this calculation it is a metal. The moment on V (0.12 μB) counts as induced, and not as a spin. Induced moments are by Hirshfeld's partitioning.", "All of one atom's couplings add up to: Ni2 +18.5, Ni3 +6.97 meV. The model fades them out between 12 and 24 Å, and each sum is of the faded ones, though the chief couplings are given whole.", "In the model this order is stable against every small turn, so no spiral, canting or other order lies lower.", "Moments this small change their size as they turn, which the model leaves out, so the temperatures may be wrong by a factor of two or more.", "The magnons are from linear spin-wave theory without anisotropy, and the stiffness D of ħω = Dq² is 160 meV Å², the geometric mean of three principal values that run from 88 to 530. That is an exchange stiffness A of 0.34 pJ/m. But the long waves depend too much on distant couplings for that to be given as a value. The higher magnons would be broadened by the electrons' spin flips. The model holds these small moments at a fixed size, so its magnons may be far off.", "The response is on a k-mesh of 980 points, with a smearing of 0.1 eV.", "A metal's distant couplings converge slowly. In our test on 142 metals of up to 16 atoms, by the force theorem, a k-mesh 1.5 times as fine, with the couplings faded out by 36 Å, changed the mean-field temperature by a median 1%. It changed those stiffnesses and magnon speeds that we would give as values by a median 3%, and one in ten by over 14%, and it reversed the order's stability against small turns in 9 of the metals.", "The remaining notes are on the crystal's structure and ground state.", "The magnetic order is undecided, since the lowest states are too close to rank with confidence. DFT often gives a metal weak moments that the real one lacks, so this one's may not be real."]}, "run_times": {"this_property": ["r²SCAN single point (12 atoms, 128 k-points, spin-polarised, light settings): 12 s on 4 vCPUs (AMD EPYC).", "r²SCAN single point with exchange couplings (12 atoms, 980 k-points, spin-polarised): 6.8 min on 16 vCPUs (Intel Xeon).", "UppASD, classical Heisenberg Monte Carlo temperature scan with the model's ground state and spin waves (4 spins and 3,212 couplings per cell, supercells of some thousands of spins): 13 min on 2 vCPUs (AMD EPYC).", "Together these used 2.3 vCPU-hours."]}}